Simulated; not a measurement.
{"formula": "RnF4", "space_group": "P2_1/c", "property": "electric field gradients and quadrupole couplings", "method": {"name": "r²SCAN+rVV10", "program": "dft", "known_error": "In our tests on 74 crystals, 83 quadrupole couplings of various elements lay typically 10% from the measured ones, and within 25% four times in five, though small ones can be far off."}, "notes": ["The gradients are for atoms at rest. Vzz is the tensor's principal value of largest size. A site's number counts its element's sites in the structure's order.", "Spin–orbit coupling is left out, which can move the gradients at and beside Rn. In our tests it moved some heavy elements' by next to nothing, and Bi's in Bi₂Se₃ by over half.", "The remaining notes are on the crystal's structure and ground state.", "Nearly all the compounds of Rn from which the hull is built are copies of like elements' compounds, so a missing competing phase is likelier than usual.", "In a crystal of molecules, the gap in r²SCAN+rVV10 was typically 35 to 45% narrower than by G₀W₀ in our tests."], "values": {"sites": {"Rn": {"Vzz_1e21_V_per_m2": -554, "asymmetry": 0.01}, "F1": {"Vzz_1e21_V_per_m2": 18.2, "asymmetry": 0.27, "Vzz_axis": "towards a neighbouring Rn"}, "F2": {"Vzz_1e21_V_per_m2": 18.6, "asymmetry": 0.35, "Vzz_axis": "towards a neighbouring Rn"}}}, "structure": {"cell": {"a": 4.699, "b": 5.547, "c": 6.981, "beta": 118.1}, "sites": [["Rn", "2a", 0, 0, 0], ["F", "4e", 0.0404, 0.0148, 0.3039], ["F", "4e", 0.4279, 0.6803, 0.6245]], "relaxed_in": "r²SCAN+rVV10", "starting_structure": "a guess, made by putting other elements into another crystal's structure, with its cell estimated from like compounds, by learned potentials and a fit to DFT's volumes"}, "ground_state": {"method": "r²SCAN+rVV10", "program": "dft", "energy_above_hull_meV_per_atom": 0, "magnetic_order": "none"}, "notes_on_the_results": {"notes": ["By Löwdin's projections, F1's p orbital along the axis of Vzz holds 1.67 electrons, and the two across it 1.96 each on average; F2's p orbital along the axis of Vzz holds 1.66 electrons, and the two across it 1.96 each on average. These counts move charge from anions to cations, so they compare only between sites with like neighbours, and to about 0.03 electron. In our tests such counts followed large changes of a gradient, but not always those of about 10%.", "The remaining notes are on the crystal's structure and ground state.", "Spin–orbit coupling, left out unless a result names it, is strong in Rn. In our tests it narrowed the gap of well-separated Rn atoms by 1.0 eV and RnF₂'s by 0.6, and lowered RnF₂'s formation energy by 0.4 eV per Rn atom."]}, "run_times": {"this_property": ["r²SCAN+rVV10 single point with electric field gradients (10 atoms, 240 k-points): 29 s on 4 vCPUs (Intel Xeon).", "r²SCAN+rVV10 single point (10 atoms, 240 k-points): 38 s on 4 vCPUs (Intel Xeon).", "Together these used 4.5 vCPU-minutes."]}}